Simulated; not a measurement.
{"property": "cleavage with guests", "host": "Co", "host_structure": "hcp", "plane": "(0 0 0 1)", "guest": "Nb on Co sites", "coverage": "4.78 per nm², which is 1 in 4 of the plane's own cells", "series": ["The cleavage of hcp Co on (0 0 0 1), with guests on Co sites, 1 in 4 cells", "The cleavage of hcp Co on (0 0 0 1), with Nb on Co sites"], "definition": "The guests lie in an ordered sheet at the cut. The work of separation is the energy to part the crystal at a cut, per unit area, and so is the sum of the two new faces' energies. The rigid one moves the two sides apart with no atom relaxed, and the traction is its slope with the opening. The relaxed work's change for each guest is the guest's energy on the new face less that in the crystal, which is the segregation energy in Rice and Wang's theory of embrittlement. A negative one weakens the crystal. The number of guests is fixed, as in a fast fracture, and every cell is neutral. The relaxed work takes them from their lowest form in the crystal to their lowest on a face, and the rigid one parts the crystal as it has relaxed around them. The rigid values are those of one cut. The cut one layer further along, or one that leaves the guests on the other half, can be weaker. Other defects of the same atoms in the crystal, such as an interstitial guest beside a vacancy, weren't searched, and may be lower. The z axis is the plane's normal, so a slab's upper face is (0 0 0 1).", "method": "PBEsol in VASP 6.6.1 (a patched build), on 32 sites that are 15.9 Å thick, in a cell of 4.91 × 4.91 Å at 60°, with about 12.5 Å of vacuum once they're apart. The learned potential PET-OMat ranked the plane's cuts, of which PBEsol's lowest was taken, and searched the clean faces for a reconstruction in this cell. It then relaxed the guest from the faces' outermost Co sites, and from each sort of Co site in the crystal, in 22 relaxations. PBEsol relaxed the lowest forms, and every value and structure here is DFT's. In the crystal the plane's lattice and the cell's lean were held, and its height relaxed on the coarser mesh, so the traction at no opening isn't quite zero. The guest was given no moment of its own in its relaxations. Proposed forms in which a layer peels off, or a whole dense plane of a clean face slides onto other sites, were left out, since in a metastable crystal they begin another phase. The slab's middle, with 8 of its atoms, was held as in the crystal. The rest was relaxed on 36 k-points, and the energy is on 81 k-points, with Methfessel–Paxton smearing of 0.16 eV and, where its faces differ, a dipole correction. A relaxation had that only if the slab has a gap and its two vacuum levels differ by over 1 eV. The closed cell has the same points in the plane, and its cut was opened by lengthening its third vector, with fewer points along that as it opens, which can move the curve's tail by up to 3% of the work. All values are from plane waves to 600 eV and the PAW datasets Co_sv_GW and Nb_sv_GW. Stresses were corrected for the basis's Pulay stress. The runs had collinear spin, from a ferromagnetic start. r²SCAN, RPBE and r²SCAN+rVV10 repeated the key energies, and the traction at PBEsol's peak, as single points on its structures, strained to their own lattices, but for r²SCAN+rVV10, which is on r²SCAN's. The other functionals had the starting moments of PBEsol's magnetic states, and tried no others. Bader's charges are from critic2. Neighbours are listed out to 2.98 Å, or to 1.22 times the nearest one's distance if that is more, and gaps are those on the k-mesh. There is no spin–orbit coupling, zero-point motion or temperature.", "known_errors": "On the cases calculated so far, the main method missed its check against published measurements, most of them taken from abstracts or at second hand: against solutes' measured enthalpies of segregation to elements' surfaces, the sign was right in 63 of 69. The size was off by 85% (0.33 eV) at the median of 30, and typically 1.7 times the measured one, and the order was right in 87% of the pairs whose measurements differ by over 30%. In a few tests, a finer k-mesh, a thicker slab or single points in a second code, our DFT code, moved a guest's change in the relaxed work by about 0.01 eV, or under 1% of its cell's work. A harder search of 9 random cases moved none by over 0.01 eV. Those forms are included, but a face, or a guest on a site, may have a lower one too. The changes in the rigid work and the traction depend far more on the guest's form, and on how it lies to the cut: with N in AlN, two equally low forms give the first as 0.0 and −1.0 eV. r²SCAN overstates ferromagnetic metals' moments, so PBEsol is the main method here.", "change_in_the_relaxed_work_eV_per_guest": {"PBEsol": -0.2, "r2SCAN": -0.2, "RPBE": -0.08, "r2SCAN+rVV10": -0.21}, "agreement_on_that_change": "The methods agree on the sign. They span 0.13 eV, or 75% of their mean size.", "change_in_the_relaxed_work_percent": {"PBEsol": -3.0, "r2SCAN": -3.5, "RPBE": -1.6, "r2SCAN+rVV10": -3.1}, "change_in_the_rigid_work_eV_per_guest": {"PBEsol": -0.03, "r2SCAN": -0.09, "RPBE": 0.03, "r2SCAN+rVV10": -0.09}, "change_in_the_peak_traction_percent": {"PBEsol": -3.8, "r2SCAN": -7.1, "RPBE": -3.2, "r2SCAN+rVV10": -6.8}, "agreement_on_the_traction's_change": "The methods agree on the sign. They span 3.9 percentage points, or 75% of their mean size.", "relaxed_work_of_separation_J_per_m2": {"with_guests": {"PBEsol": 4.91, "r2SCAN": 4.23, "RPBE": 3.74, "r2SCAN+rVV10": 4.92}, "clean": {"PBEsol": 5.07, "r2SCAN": 4.38, "RPBE": 3.8, "r2SCAN+rVV10": 5.07}}, "peak_traction_GPa": {"with_guests": {"PBEsol": 34.9, "r2SCAN": 32.2, "RPBE": 28.0, "r2SCAN+rVV10": 34.3}, "clean": {"PBEsol": 36.3, "r2SCAN": 34.7, "RPBE": 28.9, "r2SCAN+rVV10": 36.9}}, "cut": {"bonds_broken_in_the_cell": "12 Co–Co of 2.44 Å", "outermost_atoms": "4 Co on both faces", "gap_between_its_atomic_planes_ang": 1.98}, "perfect_crystal_PBEsol": {"space_group": "P6_3/mmc (194)", "conventional_cell_to_which_the_indices_refer": {"a_ang": 2.457, "c_ang": 3.969, "gamma": 120.0}, "atoms": [{"element": "Co", "neighbours_ang": "6 Co at 2.439, 6 Co at 2.457", "bader_charge_e": 0.0, "moment_muB": 1.64}]}, "guest_in_the_crystal_PBEsol": {"distance_from_the_cut's_middle_ang": 1.04, "neighbours_ang": "6 Co at 2.457, 6 Co at 2.539", "bader_charge_e": 1.03, "moment_muB": -0.4, "expansion_along_the_normal_ang": 0.15, "starts_on_the_coarser_mesh": [{"start": "one of the search's", "ended": "as the one given"}], "structure": {"cell_ang": [[4.915, 0.0, 0.0], [2.457, 4.256, 0.0], [0.0, 0.0, 16.025]], "atoms_ang": ["Co -1.229 -0.737 1.086", "Co -1.229 0.709 3.023", "Co -1.229 -0.711 5.026", "Co -1.229 0.709 7.011", "Co -1.229 -0.711 8.995", "Co -1.229 0.709 10.998", "Co -1.229 -0.737 12.936", "Co 0.024 1.432 1.086", "Co -0.007 2.842 3.048", "Co 0.002 1.420 5.026", "Co 0.002 2.836 7.011", "Co 0.002 1.420 8.995", "Co -0.007 2.842 10.973", "Co 0.024 1.432 12.936", "Co 0.005 2.834 15.023", "Co 1.229 -0.709 0.978", "Co 1.229 0.701 3.048", "Co 1.229 -0.709 5.026", "Co 1.229 0.712 7.011", "Co 1.229 -0.709 8.996", "Co 1.229 0.701 10.973", "Co 1.229 -0.709 13.044", "Co 1.229 0.716 15.023", "Co 2.434 1.432 1.086", "Co 2.465 2.842 3.048", "Co 2.456 1.420 5.026", "Co 2.455 2.836 7.011", "Co 2.456 1.420 8.995", "Co 2.465 2.842 10.973", "Co 2.434 1.432 12.936", "Co 2.452 2.834 15.023", "Nb -1.229 0.709 15.023"]}}, "guest_on_a_face_PBEsol": {"face": "upper", "height_over_the_host's_outermost_atom_ang": 0.28, "neighbours_ang": "6 Co at 2.474, 3 Co at 2.646", "bader_charge_e": 0.9, "moment_muB": -0.48, "work_function_eV": {"upper_face": 4.72, "lower_face": 5.13}, "moment_muB_per_cell": 46.6, "starts_on_the_coarser_mesh": [{"start": "one of the search's", "ended": "as the one given"}], "structure": {"cell_ang": [[4.915, 0.0, 0.0], [2.457, 4.256, 0.0], [0.0, 0.0, 26.4]], "atoms_ang": ["Co -1.229 -0.709 6.295", "Co -1.229 0.709 8.222", "Co -1.229 -0.708 10.236", "Co -1.229 0.709 12.203", "Co -1.229 -0.709 14.188", "Co -1.229 0.709 16.162", "Co -1.229 -0.712 18.144", "Co -0.001 1.419 6.295", "Co -0.001 2.838 8.222", "Co -0.001 1.418 10.236", "Co 0.000 2.838 12.203", "Co 0.000 1.419 14.188", "Co 0.000 2.837 16.161", "Co 0.002 1.420 18.144", "Co -0.007 2.841 20.092", "Co 1.228 -0.709 6.295", "Co 1.228 0.709 8.222", "Co 1.228 -0.709 10.232", "Co 1.228 0.709 12.203", "Co 1.228 -0.709 14.188", "Co 1.228 0.710 16.161", "Co 1.228 -0.709 18.167", "Co 1.228 0.702 20.092", "Co 2.457 1.419 6.295", "Co 2.457 2.838 8.222", "Co 2.458 1.418 10.236", "Co 2.457 2.838 12.203", "Co 2.457 1.419 14.188", "Co 2.457 2.837 16.161", "Co 2.455 1.420 18.144", "Co 2.464 2.841 20.092", "Nb -1.229 0.709 20.375"]}}, "clean_slab_PBEsol": {"work_function_eV": 5.13, "moment_muB_per_cell": 51.3, "largest_move_from_the_crystal's_sites_ang": 0.04}, "rigid_opening_with_guests_PBEsol": {"columns": ["opening_ang", "energy_J_per_m2", "traction_GPa", "largest_moment_muB"], "rows": ["0 | 0.0 | 0.4 | 1.65", "0.25 | 0.396 | 26.7 | 1.7", "0.45 | 1.024 | 34.0 | 1.75", "0.56 | 1.407 | 34.9 | 1.77", "0.65 | 1.722 | 34.4 | 1.78", "0.9 | 2.543 | 30.4 | 1.79", "1.4 | 3.778 | 18.7 | 1.8", "2.2 | 4.724 | 6.4 | 1.8", "apart | 5.12 | – | 1.79"]}, "rigid_opening_clean_PBEsol": {"columns": ["opening_ang", "energy_J_per_m2", "traction_GPa", "largest_moment_muB"], "rows": ["0 | 0.0 | -0.28 | 1.64", "0.25 | 0.416 | 28.7 | 1.7", "0.45 | 1.076 | 35.7 | 1.74", "0.54 | 1.403 | 36.3 | 1.75", "0.65 | 1.801 | 35.6 | 1.76", "0.9 | 2.638 | 30.7 | 1.77", "1.4 | 3.866 | 18.5 | 1.77", "2.2 | 4.782 | 6.15 | 1.76", "apart | 5.146 | – | 1.75"]}, "run_times": ["PBEsol relaxation of the crystal, in VASP (2 atoms): 621 s on 16 vCPUs (AMD EPYC).", "a search of cuts and their faces on the learned potential PET-OMat (8 atoms): 59 s on 16 vCPUs (Intel Xeon).", "PBEsol relaxation of a slab, in VASP (8 atoms): 302 s on 16 vCPUs (AMD EPYC).", "PBEsol relaxation of a slab, from a shake, in VASP (8 atoms): 1,439 s on 16 vCPUs (AMD EPYC).", "a search of faces in a wider cell on the learned potential PET-OMat (32 atoms): 174 s on 16 vCPUs (AMD EPYC).", "PBEsol relaxation of a slab, in VASP, 2 runs (32 atoms): 1,550 to 3,986 s each on 32 vCPUs (AMD EPYC).", "PBEsol relaxation of a slab, from a shake, in VASP (32 atoms): 11,668 s on 32 vCPUs (AMD EPYC).", "a search of a guest's sites on the learned potential PET-OMat (32 atoms): 70 s on 16 vCPUs (AMD EPYC).", "PBEsol single point of the closed cell, in VASP, 3 runs (32 atoms): 987 to 1,259 s each on 32 vCPUs (AMD EPYC, Intel Xeon).", "PBEsol single point of a slab, in VASP, 4 runs (32 atoms): 1,635 to 3,746 s each on 32 vCPUs (AMD EPYC).", "PBEsol single point of a partly opened cut, in VASP, 14 runs (32 atoms): 1,065 to 2,395 s each on 32 vCPUs (AMD EPYC, Intel Xeon).", "r²SCAN relaxation of the crystal, in VASP (2 atoms): 538 s on 16 vCPUs (AMD EPYC).", "r²SCAN single point of the closed cell, in VASP, 2 runs (32 atoms): 1,432 to 2,092 s each on 32 vCPUs (AMD EPYC, Intel Xeon).", "r²SCAN single point of a slab, in VASP, 4 runs (32 atoms): 1,884 to 4,927 s each on 32 vCPUs (AMD EPYC, Intel Xeon).", "r²SCAN single point of a partly opened cut, in VASP, 2 runs (32 atoms): 2,935 to 5,563 s each on 32 vCPUs (AMD EPYC).", "RPBE relaxation of the crystal, in VASP (2 atoms): 219 s on 16 vCPUs (AMD EPYC).", "RPBE single point of the closed cell, in VASP, 2 runs (32 atoms): 1,320 to 1,869 s each on 32 vCPUs (AMD EPYC).", "RPBE single point of a slab, in VASP, 4 runs (32 atoms): 1,266 to 2,713 s each on 32 vCPUs (AMD EPYC, Intel Xeon).", "RPBE single point of a partly opened cut, in VASP, 2 runs (32 atoms): 1,412 to 2,275 s each on 32 vCPUs (AMD EPYC, Intel Xeon).", "r²SCAN+rVV10 single point of the closed cell, in VASP, 2 runs (32 atoms): 2,152 to 2,608 s each on 32 vCPUs (AMD EPYC, Intel Xeon).", "r²SCAN+rVV10 single point of a slab, in VASP, 4 runs (32 atoms): 2,270 to 5,362 s each on 32 vCPUs (AMD EPYC, Intel Xeon).", "r²SCAN+rVV10 single point of a partly opened cut, in VASP, 2 runs (32 atoms): 3,285 to 3,358 s each on 32 vCPUs (AMD EPYC).", "PBEsol relaxation of the crystal with its guest, in VASP (32 atoms): 2,234 s on 32 vCPUs (AMD EPYC)."]}